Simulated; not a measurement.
{"property": "ideal shear strength", "host": "Ag", "host_structure": "fcc", "load": "shear on (1 1 1) along [1 -1 0]", "series": ["Ideal strengths of fcc Ag", "The ideal strength of fcc crystals in shear on (1 1 1) along [1 -1 0]"], "definition": "The crystal's (1 1 1) planes, whose normal is z, are sheared evenly towards [1 -1 0], which is x, with its atoms and the other five stresses relaxed. The ideal strength is the first peak of the true stress against the engineering strain, along a path that keeps the cell's periodicity and the symmetry that the load leaves. It is an upper bound for a crystal with no defects, and real ones usually fail far below it.", "method": "r²SCAN, PBEsol and RPBE each relaxed the crystal and followed its own path, in VASP 6.6.1 (a patched build), in a cell of 1 atom with 39,304 k-points and Methfessel–Paxton smearing of 0.3 eV. All values are from plane waves to 600 eV and the PAW dataset Ag_sv_GW. Stresses were corrected for the basis's Pulay stress. An optimiser of ours relaxed whatever the load's symmetry leaves free, until what was left should change the stress by about 1% or 0.02 GPa, though a point, even the peak, can be some 6% high where the crystal is about to give way. The highest point was then nudged, within that symmetry, and relaxed again more tightly. A fall of under 2% or 0.12 GPa isn't counted as a peak. The peak is the highest calculated point, so its strain can be off by half a step, and its stress can be about 2% low. The runs had no spin. r²SCAN's path was tested near its highest stress, and further back if it was unstable there. The test took the phonons by finite displacements (Phonopy), at the 32 wavevectors of a supercell of 32 atoms with 224 k-points, and long waves in every direction from the elastic constants under that stress. It misses instabilities at other wavevectors, and any that has healed by that strain. Wavevectors are in the conventional cell's reciprocal vectors. There is no spin–orbit coupling, zero-point motion or temperature.", "known_errors": "On the cases calculated so far, the main method missed its check against published measurements, most of them taken from abstracts or at second hand: a crystal's lowest limit in shear differed from the stress at an indenter's first pop-in by 38% (1.9 GPa) at the median of 22 crystals, and was the higher in 12, and the order was right in 83% of the pairs whose measurements differ by over 30%. In a sample of cases, a finer k-mesh with less smearing moved most peaks by under 1%, but several metals' by up to 7%. Where a curve pauses, the mesh can also decide whether that pause counts as the first peak, and so change the value severalfold. Single points in a second code, our DFT code, on the same structures gave most peak stresses within 2%, and all over 1 GPa within 6%. A metal's first slope is less certain than its peak. ", "doubts": ["Some of these results are doubtful; see the notes after them."], "peak_stress_GPa": {"r2SCAN": 1.49, "PBEsol": 1.79, "RPBE": 1.22}, "agreement": "The methods span 0.57 GPa, or 38% of their mean size.", "strain_at_the_peak_percent": {"r2SCAN": 12.2, "PBEsol": 12.2, "RPBE": 12.2}, "how_the_path_ends": {"r2SCAN, PBEsol and RPBE": "The stress passes through a smooth peak."}, "earlier_instability": "In r²SCAN no tested phonon or long wave is clearly unstable at a strain of 10.5%, where the stress is 97% of its highest.", "peak_stress_over_modulus_under_this_load_r2SCAN": 0.081, "unstrained_crystal": {"space_group": "Fm-3m (225)", "conventional_cell_to_which_the_indices_refer": {"r2SCAN": {"a_ang": 4.106}, "PBEsol": {"a_ang": 4.055}, "RPBE": {"a_ang": 4.211}}, "modulus_under_this_load_from_the_elastic_constants_r2SCAN_GPa": 18.4, "the_same_from_a_parabola_through_the_path's_first_three_points_r2SCAN_GPa": 17.8, "structure_r2SCAN": {"cell_ang": [[-1.452, -0.838, 2.371], [1.452, -0.838, 2.371], [0.0, 1.676, 2.371]], "atoms_ang": ["Ag 0.000 0.000 0.000"]}}, "path_r2SCAN": {"columns": ["strain_percent", "stress_GPa", "energy_meV_per_atom", "volume_change_percent", "strain_along_z_percent", "the_Ag–Ag_bond_that_stretches_most_ang"], "rows": ["0.0 | 0.0 | 0.0 | 0.0 | 0.0 | 2.903", "1.4 | 0.25 | 0.2 | 0.0 | 0.0 | 2.918", "3.5 | 0.62 | 1.2 | 0.0 | 0.1 | 2.944", "7.0 | 1.16 | 4.7 | 0.1 | 0.3 | 2.992", "10.5 | 1.44 | 9.8 | 0.3 | 0.5 | 3.047", "12.2 | 1.49 | 12.7 | 0.4 | 0.6 | 3.076", "14.0 | 1.48 | 15.6 | 0.4 | 0.7 | 3.106", "17.5 | 1.31 | 21.2 | 0.6 | 0.9 | 3.169"]}, "tests_of_stability_r2SCAN": {"columns": ["strain_percent", "lowest_phonon", "stiffness_of_the_softest_long_wave_GPa"], "rows": ["10.5 | 1.25 THz at q = (0.5, 0.5, 0.5) | 4.1"]}, "path_PBEsol_strain_percent_and_stress_GPa": "0.0 0.0; 1.4 0.32; 3.5 0.78; 7.0 1.4; 10.5 1.75; 12.2 1.79; 14.0 1.78; 17.5 1.58", "path_RPBE_strain_percent_and_stress_GPa": "0.0 0.0; 1.4 0.21; 3.5 0.53; 7.0 0.96; 10.5 1.19; 12.2 1.22; 14.0 1.22; 17.5 1.07", "at_the_highest_stress_r2SCAN": {"space_group": "P-1 (2)", "stresses_xx_yy_zz_yz_xz_xy_GPa_tension_positive": [0.0, 0.0, 0.0, 0.0, 1.49, 0.0], "bonds_in_the_cell_with_their_lengths_unstrained_and_here_ang": ["1 Ag–Ag: 2.90 to 3.08", "1 Ag–Ag: 2.90 to 2.98", "1 Ag–Ag: 2.90 to 2.88", "1 Ag–Ag: 2.90 to 2.87", "1 Ag–Ag: 2.90 to 2.86", "1 Ag–Ag: 2.90 to 2.83"], "structure": {"cell_ang": [[-1.185, -0.968, 2.385], [1.685, -0.968, 2.385], [0.371, 1.571, 2.385]], "atoms_ang": ["Ag 0.000 0.000 0.000"]}}, "notes_on_the_results": {"doubts": ["The peak in r²SCAN and RPBE is under 1.5 GPa. The k-mesh can move a metal's stress by a few tenths of a GPa, so it is rough, and may be a ripple that hides a later peak."]}, "run_times": ["r²SCAN relaxation of the crystal, in VASP (1 atoms): 276 s on 16 vCPUs (AMD EPYC).", "r²SCAN relaxations along the path, in VASP, 8 runs (1 atoms): 1,902 to 8,133 s each on 16 vCPUs (AMD EPYC).", "r²SCAN phonons and stiffness of the unstrained crystal, in VASP (32 atoms): 4,095 s on 32 vCPUs (AMD EPYC).", "r²SCAN phonons and stiffness of the strained crystal, in VASP (32 atoms): 30,515 s on 32 vCPUs (AMD EPYC).", "PBEsol relaxation of the crystal, in VASP (1 atoms): 75 s on 16 vCPUs (AMD EPYC).", "PBEsol relaxations along the path, in VASP, 7 runs (1 atoms): 1,256 to 3,064 s each on 16 vCPUs (AMD EPYC, Intel Xeon).", "RPBE relaxation of the crystal, in VASP (1 atoms): 79 s on 16 vCPUs (AMD EPYC).", "RPBE relaxations along the path, in VASP, 8 runs (1 atoms): 1,256 to 7,245 s each on 16 vCPUs (AMD EPYC, Intel Xeon)."]}